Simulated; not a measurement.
{"series": "Defects on a site of B in zinc-blende BN, at the charge 0", "what_changes": "the guest", "about": "These values are gathered from the members' own records, and the series may have further members that aren't given here. A pair of members is compared in the methods that have both. The methods disagree on it if two put it in opposite orders, each by more than any stated margin, and it's otherwise too close to tell if one is within that margin. Signs are counted likewise. A percentage is null where the mean size is within the margin. Agreement between methods doesn't show that they're right.", "quantities": [{"quantity": "the relaxation volume, in Å³", "methods_and_checks": ["Plane-wave PAW DFT, from supercells' stresses, with each method on its own lattice. Against measurements, and as a share of their mean size, HSE06 missed the volumes of 12 dopants in Si, Ge, GaAs and diamond by 20% on average, the pressure shifts of 16 levels in Si, Ge, GaAs and InP by 19%, and the traceless dipoles of 6 defects in Si and diamond by 26%, with every clear sign right. Most of those levels' shifts are largely the band's own. No other host was checked, and so no oxide or nitride."], "members": [{"member": "Co on a site of B", "HSE06": 8.4, "DD-r²SCAN": 8.5, "r²SCAN": 8.5}, {"member": "Cr on a site of B", "HSE06": 10.3, "DD-r²SCAN": 10.4, "r²SCAN": 10.4}, {"member": "Cu on a site of B", "HSE06": 8.7, "DD-r²SCAN": 8.7, "r²SCAN": 8.8}, {"member": "Fe on a site of B", "HSE06": 10.2, "DD-r²SCAN": 10.3, "r²SCAN": 10.2}, {"member": "Mg on a site of B", "HSE06": 9.9, "DD-r²SCAN": 9.9, "HSEsol": 9.7}, {"member": "Mn on a site of B", "HSE06": 10.2, "DD-r²SCAN": 10.3, "r²SCAN": 10.3}, {"member": "N on a site of B", "HSE06": 1.8, "DD-r²SCAN": 1.8, "r²SCAN": 2.0}, {"member": "Ni on a site of B", "HSE06": 8.5, "DD-r²SCAN": 8.6, "r²SCAN": 8.6}, {"member": "Sc on a site of B", "HSE06": 13.4, "DD-r²SCAN": 13.5, "r²SCAN": 13.6}, {"member": "Ti on a site of B", "HSE06": 12.1, "DD-r²SCAN": 12.1, "r²SCAN": 12.2}, {"member": "Zn on a site of B", "HSE06": 9.5, "DD-r²SCAN": 9.5, "r²SCAN": 9.5}, {"member": "a vacancy of B", "HSE06": 1.3, "DD-r²SCAN": 1.3, "r²SCAN": 1.4}, {"member": "vanadium on a site of B", "HSE06": 10.9, "DD-r²SCAN": 11.0, "r²SCAN": 11.0}], "agreement": {"margin": 0.7, "all methods": {"on_each_member's_sign": {"agree": 13, "disagree": 0}, "on_each_pair's_order": {"agree": 61, "disagree": 0, "too_close_to_tell": 17}}, "DD-r²SCAN against HSE06": {"on_each_member's_sign": {"agree": 13, "disagree": 0}, "on_each_pair's_order": {"agree": 62, "disagree": 0, "too_close_to_tell": 16}, "mean_difference": 0.0538, "mean_absolute_difference_as_percent_of_the_mean_size": 0.6, "mean_absolute_difference_in_changes_between_members_as_percent_of_their_mean_size": 1.5}, "r²SCAN against HSE06": {"on_each_member's_sign": {"agree": 12, "disagree": 0}, "on_each_pair's_order": {"agree": 53, "disagree": 0, "too_close_to_tell": 13}, "mean_difference": 0.1, "mean_absolute_difference_as_percent_of_the_mean_size": 1.1, "mean_absolute_difference_in_changes_between_members_as_percent_of_their_mean_size": 1.6}}}]}